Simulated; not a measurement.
{"formula": "SrHg4F10", "space_group": "I4/m", "property": "Bader charges", "method": {"name": "r²SCAN, with Bader's analysis of the density", "program": "our DFT code", "known_error": "In our tests on over 100 crystals, our DFT code's and VASP's mean charges of an element differed by 0.01 e in the median, and by about 0.3 e at most, in perchlorates, where our DFT code's match a calculation with all the electrons."}, "notes": ["A Bader charge is not an oxidation state: in a salt it's usually smaller, and in an alloy it also counts how the atoms share the space.", "Our own script averages the atoms' charges, and gives any maximum of the density on a bond between two like atoms of a non-metal or metalloid to those atoms.", "The values leave out spin–orbit coupling.", "The remaining notes are on the crystal's structure and ground state.", "The gap of a halide in r²SCAN is typically 25 to 35% too narrow, by our tests.", "With spin–orbit coupling a gap in r²SCAN is usually too narrow, so it needn't be nearer the real one than the gap without."], "values": {"mean_charges_e": {"Sr": 1.72, "Hg": 1.37, "F": -0.72}, "mean_basin_volumes_Å3": {"Sr": 15.9, "Hg": 17.4, "F": 13.3}}, "structure": {"cell": {"a": 8.848, "c": 5.599}, "sites": [["Sr", "2a", 0, 0, 0], ["Hg", "8h", 0.198, 0.4006, 0], ["F", "4d", 0, 0.5, 0.25], ["F", "16i", 0.1012, 0.2043, 0.2548]], "relaxed_in": "r²SCAN", "starting_structure": "a guess, made by putting other elements into another crystal's structure, and relaxing or resizing it with learned potentials"}, "ground_state": {"method": "r²SCAN", "program": "our DFT code", "energy_above_hull_meV_per_atom": 5, "magnetic_order": "none"}, "run_times": {"this_property": ["Our DFT code, r²SCAN single point with Bader charges (15 atoms, 180 k-points): 14 s on 4 vCPUs (Intel Xeon)."]}}